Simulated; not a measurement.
{"property": "local vibrational modes of a defect", "host": "hexagonal La₂O₃", "formula": "La2O3", "defect": "Si on a site of La paired with an interstitial H", "symbol": "Si_La–H_i", "charge": "-2", "space_group_of_the_host": "P-3m1", "series": ["Local modes of an interstitial H paired with another defect, in hexagonal La₂O₃", "Local modes of Si_La–H_i in hexagonal La₂O₃, by charge", "Local modes of Si_La–H_i(-2) across hosts"], "method": "Every value is calculated by DFT, and not measured, in the plane-wave PAW program VASP 6.6.1, and is in the meta-GGA r²SCAN unless it's under another method's name. The cell has 70 sites, on the lattice of r²SCAN in our DFT code, with one mean-value k-point, a cutoff of 500 eV and the PAW files H_GW, La_GW, O_GW_new and Si. Its charge has a uniform background, and its forces no correction for that. Each run began with a rough one in PBEsol, from neutral atoms, whose mismatch in charge can set off a BRMIX warning there. The form and spin that it starts from were the lowest at this charge in HSE06, in a search of many sites, shapes and spins in our DFT code, on an earlier build, in which this charge is stable for some Fermi levels. That leaves out states whose carrier spreads into the host's bands. Such a search misses a lower form in about 4% of cases. r²SCAN relaxed that start, and moved each light atom (H#1 and Si#2) by ±0.02 Å along three axes. The other force constants began as the perfect supercell's in r²SCAN, with guessed springs for new bonds. Those that a local mode needs were then calculated, by further moves along it, until at least 95% of it lay along calculated moves. That analysis is by our own code. To compare methods, the screened hybrid HSE06 and the GGAs PBEsol and RPBE were each set to relax the defect in that cell, and to move it there along the highest of those modes, up to three (only the highest of a degenerate set), allowing for a small change in their shape. All keep that one lattice. Each method's own would change its values. There is no dispersion term, spin–orbit coupling, temperature or zero-point expansion of the lattice.", "lab_check": "For modes of H, r²SCAN passed a check against 43 measured lines, mostly stretches, in Si, Ge, III–V and II–VI compounds and oxides. Taking the anharmonic fundamental where one is given, it was 3.3% off on average and 12% at worst, and its changes between defects in one host were 15% off, with the right sign in all 61 that were over 3%. Ten of those stretches have only a harmonic value, which was 5% too high on average. With the same anharmonic shifts, HSE06 was about 4% off (mostly too high), PBEsol 6% (mostly too low) and RPBE 3%. For modes of heavier atoms, r²SCAN passed a check against 45 measured lines in semiconductors, with none in an oxide. It found no mode for one. Its harmonic values of the rest were 2.0% off on average and 9% at worst, and its changes between defects in one host were 8% off, with the right sign in 269 of the 270 that were over 3%. HSE06 was about 2% off, and PBEsol and RPBE 3 to 4% too low. Over both H and heavier atoms, 45 isotope shifts were 4.6% off. Most of the measured lines were read in abstracts, reviews and tables, and no mode in a gap of the host's bands was among them.", "known_error": "In 95 defects in oxides, nitrides and other crystals with wide gaps, a cell of about twice this size changed local modes by 0.5% on average and 2.6% at most, but for one that relaxed otherwise. A 2×2×2 k-mesh changed those of about 120 defects by 0.2% on average and 3% at most. Harder PAW files at 950 eV changed 115 defects' modes by 0.5% on average and 7% at most. Moving every atom changed three defects' by at most 0.2%. A mode near a band's edge can count as local in one cell and not in another, and one can be missed if it's weakly localised, above all in a gap, or if it lies mostly on a displaced neighbour. Under 1,000 cm⁻¹ HSE06's values, which come from its forces, are now and then rough. ", "definitions": "A local mode here lies outside the perfect crystal's phonon bands (over 1% above their top, or in a gap and 2.5% clear of them), and has at least 30% of its kinetic energy on the light atoms and their neighbours. The defect's other atoms may have modes of their own, which are given apart, and only where they were calculated and lie over 2% above the bands. The point group is that of the atoms within about 3 Å of the defect, to 0.05 Å. Modes that it makes degenerate are given as one, at their mean, since the cell's shape and its k-points can split them, and can lower the point group too. Wavenumbers are harmonic unless they're called anharmonic, and are for each element's commonest isotope. Whether a mode shows in infrared absorption or Raman scattering isn't calculated. A light atom's force constants and own wavenumbers are with every other atom held, along its three principal axes, and aren't lines of a spectrum. Its quartiles are those of the wavenumbers among which its kinetic energy along that axis is shared once all atoms move. Inside the host's bands these are rough, since they rest mostly on the perfect crystal's force constants, and are no sharp lines. A small v is a vacancy.", "notes": ["In the search r²SCAN preferred a somewhat different structure, so in r²SCAN this one may be metastable.", "In its shape's description a list of an atom's neighbours stops at twelve, so more can lie within its range of lengths."], "structure_in_r²SCAN": {"shape": "One H lies between the sites, with 5 La at 2.47 to 2.89 Å and 7 O at 2.52 to 2.88 Å. One Si lies 0.93 Å from a 7-fold site of La, with 3 O at 1.71 to 1.81 Å and 1 La at 3.24 Å. Those two atoms are 4.29 Å apart. Of the host's other atoms, these have drawn together: O–La from 3.68 to 2.69 Å.", "point_group": "C1", "atoms_Å": {"H#1": "0.000 0.000 0.000", "Si#2": "-3.001 -2.530 1.737", "O#3": "-2.089 -1.477 0.748", "O#4": "-3.506 -3.884 0.799", "O#5": "-1.624 -3.274 2.637", "La#6": "0.312 -2.094 1.278", "La#7": "-1.795 1.171 1.261", "O#8": "0.287 -2.241 -1.112", "O#9": "-1.951 1.203 -1.156", "O#10": "0.064 2.492 0.666", "La#11": "-1.637 -1.016 -1.730", "O#12": "2.308 -1.007 0.733", "La#13": "2.081 1.312 1.306", "O#14": "2.227 1.335 -1.060", "O#15": "0.166 0.168 2.866", "La#16": "2.134 -0.919 -1.718", "La#17": "4.073 2.536 -1.784", "O#18": "-3.693 -2.056 -1.999"}, "largest_force_left_eV/Å": 0.007}, "electrons_in_r²SCAN": {"net_spin_μB": 0, "least_gap_within_one_spin_at_the_k_point_eV": 2.18, "energies_of_other_net_spins_above_it_unrelaxed_eV": {"2 μB": 2.45}}, "top_of_the_host's_phonon_bands_in_r²SCAN": "552 cm⁻¹, from the force constants of a perfect cell of 120 sites. Those lack the long-range field of the longest longitudinal optical waves, which may lie higher, or in a gap. Without that field a gap among the optical bands can also close, and a mode in it then isn't listed.", "local_modes": [{"r²SCAN_wavenumber_cm⁻¹": 1096, "degeneracy": 1, "lies": "99% above the host's phonon bands", "shares_of_its_kinetic_energy": {"H#1": 0.97}, "moves_for_a_longest_of_1": {"H#1": "-0.46 0.89 0.04"}, "changes_of_bonds_with_those_moves": {"H#1–La#6": 0.79, "H#1–La#7": -0.77, "H#1–O#8": 0.88, "H#1–O#9": -0.77, "H#1–O#10": -0.87, "H#1–O#12": 0.75, "H#1–O#3": 0.12, "H#1–La#16": 0.64}, "direction_of_H#1's_move": "88° from the c axis", "isotopes_in_r²SCAN": [{"change": "D in place of H at H#1", "wavenumber_cm⁻¹": 788, "shift_cm⁻¹": -307.8, "ratio_of_H's_to_D's": 1.39}], "by_method_cm⁻¹": {"r²SCAN": 1096, "HSE06": 1087, "PBEsol": 1027, "RPBE": 1053}, "methods'_range_as_%_of_their_mean": 6.5}, {"r²SCAN_wavenumber_cm⁻¹": 925, "degeneracy": 1, "lies": "68% above the host's phonon bands", "shares_of_its_kinetic_energy": {"H#1": 0.92, "O#3": 0.02}, "moves_for_a_longest_of_1": {"H#1": "-0.83 -0.42 -0.36"}, "changes_of_bonds_with_those_moves": {"H#1–La#7": -0.22, "H#1–O#8": -0.45, "H#1–O#9": -0.62, "H#1–O#10": 0.54, "H#1–La#11": -0.93, "H#1–O#12": 0.7, "H#1–O#3": -0.82, "H#1–La#13": 0.99, "H#1–O#14": 0.74, "H#1–O#15": 0.44, "H#1–La#16": 0.27}, "direction_of_H#1's_move": "69° from the c axis", "isotopes_in_r²SCAN": [{"change": "D in place of H at H#1", "no_value": "It then mixes with other modes, or no longer counts as local."}, {"change": "¹⁸O in place of ¹⁶O at O#3", "wavenumber_cm⁻¹": 924, "shift_cm⁻¹": -1.1}], "by_method_cm⁻¹": {"r²SCAN": 925, "HSE06": 906, "PBEsol": 865, "RPBE": 882}, "methods'_range_as_%_of_their_mean": 6.7}, {"r²SCAN_wavenumber_cm⁻¹": 814, "degeneracy": 1, "lies": "47% above the host's phonon bands", "shares_of_its_kinetic_energy": {"H#1": 0.87, "O#3": 0.03}, "moves_for_a_longest_of_1": {"H#1": "0.28 0.19 -0.94"}, "changes_of_bonds_with_those_moves": {"H#1–La#6": 0.61, "H#1–La#7": 0.59, "H#1–O#8": -0.31, "H#1–O#9": -0.32, "H#1–La#11": -0.38, "H#1–O#3": 0.64, "H#1–La#13": 0.14, "H#1–O#14": -0.7, "H#1–O#15": 0.93, "H#1–La#16": -0.71}, "direction_of_H#1's_move": "20° from the c axis", "isotopes_in_r²SCAN": [{"change": "D in place of H at H#1", "no_value": "It then mixes with other modes, or no longer counts as local."}], "by_method_cm⁻¹": {"r²SCAN": 814, "HSE06": 814, "PBEsol": 758, "RPBE": 784}, "methods'_range_as_%_of_their_mean": 7.0}, {"r²SCAN_wavenumber_cm⁻¹": 701, "degeneracy": 1, "lies": "27% above the host's phonon bands", "motion": "It mainly stretches O#3–Si#2.", "shares_of_its_kinetic_energy": {"O#3": 0.54, "Si#2": 0.3, "H#1": 0.04, "O#4": 0.02, "O#5": 0.02}, "moves_for_a_longest_of_1": {"H#1": "0.78 0.44 -0.44", "Si#2": "-0.28 -0.20 0.35", "O#3": "0.43 0.51 -0.58", "O#4": "-0.03 -0.13 -0.13", "O#5": "0.15 -0.08 0.05", "O#8": "-0.03 0.07 0.00", "O#9": "0.04 -0.07 0.00", "O#10": "0.00 -0.08 -0.03", "O#12": "-0.07 0.05 -0.04", "O#14": "-0.11 -0.08 0.05", "O#18": "0.07 0.04 0.01"}, "changes_of_bonds_with_those_moves": {"H#1–La#6": 0.52, "H#1–La#7": 0.59, "H#1–O#9": 0.12, "H#1–O#10": -0.42, "H#1–La#11": 0.37, "H#1–O#12": -0.48, "H#1–O#3": 0.2, "H#1–La#13": -0.58, "H#1–O#14": -1.14, "H#1–O#15": 0.34, "H#1–La#16": -0.69, "Si#2–O#3": 1.36, "Si#2–O#4": 0.13, "Si#2–O#5": 0.13, "Si#2–La#17": 0.47}, "direction_of_Si#2's_move": "44° from the c axis", "isotopes_in_r²SCAN": [{"change": "D in place of H at H#1", "no_value": "It then mixes with other modes, or no longer counts as local."}, {"change": "³⁰Si in place of ²⁸Si at Si#2", "wavenumber_cm⁻¹": 694, "shift_cm⁻¹": -6.9}, {"change": "¹⁸O in place of ¹⁶O at O#3", "wavenumber_cm⁻¹": 680, "shift_cm⁻¹": -20.9}]}, {"r²SCAN_wavenumber_cm⁻¹": 673, "degeneracy": 1, "lies": "22% above the host's phonon bands", "motion": "It mainly stretches O#4–Si#2.", "shares_of_its_kinetic_energy": {"O#4": 0.54, "Si#2": 0.37}, "moves_for_a_longest_of_1": {"H#1": "-0.27 -0.15 0.22", "Si#2": "0.15 0.54 0.28", "O#3": "-0.04 -0.10 0.03", "O#4": "-0.27 -0.76 -0.59", "O#5": "0.12 -0.12 0.02", "O#8": "0.01 -0.05 -0.02", "O#10": "0.02 0.05 0.01", "O#18": "-0.03 -0.12 0.00"}, "changes_of_bonds_with_those_moves": {"H#1–La#6": -0.21, "H#1–La#7": -0.24, "H#1–O#10": 0.14, "H#1–O#12": 0.14, "H#1–O#3": -0.26, "H#1–La#13": 0.16, "H#1–O#14": 0.38, "H#1–O#15": -0.18, "H#1–La#16": 0.27, "Si#2–O#3": -0.34, "Si#2–O#4": 1.62, "Si#2–O#5": 0.12, "Si#2–La#17": -0.29}, "direction_of_Si#2's_move": "63° from the c axis", "isotopes_in_r²SCAN": [{"change": "³⁰Si in place of ²⁸Si at Si#2", "wavenumber_cm⁻¹": 665, "shift_cm⁻¹": -8.3}, {"change": "¹⁸O in place of ¹⁶O at O#4", "wavenumber_cm⁻¹": 653, "shift_cm⁻¹": -20.5}]}], "light_atoms_in_r²SCAN": [{"atom": "H#1", "neighbours_Å": {"La#6": 2.473, "La#7": 2.487, "O#8": 2.518, "O#9": 2.567, "O#10": 2.58, "La#11": 2.59, "O#12": 2.622, "O#3": 2.665, "La#13": 2.785, "O#14": 2.804, "O#15": 2.876, "La#16": 2.89}, "principal_axes": [{"axis": "-0.46 0.89 0.04", "force_constant_eV/Å²": 4.35, "own_wavenumber_cm⁻¹": 1083, "quartiles_cm⁻¹": [1100, 1100, 1100]}, {"axis": "0.83 0.42 0.37", "force_constant_eV/Å²": 3.0, "own_wavenumber_cm⁻¹": 900, "quartiles_cm⁻¹": [930, 930, 930]}, {"axis": "-0.31 -0.20 0.93", "force_constant_eV/Å²": 2.25, "own_wavenumber_cm⁻¹": 779, "quartiles_cm⁻¹": [810, 810, 810]}], "harmonic_zero_point_energy_saved_by_D_meV": 50}, {"atom": "Si#2", "neighbours_Å": {"O#3": 1.709, "O#4": 1.722, "O#5": 1.806, "La#17": 9.387}, "principal_axes": [{"axis": "0.57 0.77 -0.29", "force_constant_eV/Å²": 25.1, "own_wavenumber_cm⁻¹": 494, "quartiles_cm⁻¹": [260, 380, 670]}, {"axis": "0.25 -0.49 -0.83", "force_constant_eV/Å²": 22.6, "own_wavenumber_cm⁻¹": 468, "quartiles_cm⁻¹": [230, 440, 670]}, {"axis": "0.79 -0.40 0.47", "force_constant_eV/Å²": 13.3, "own_wavenumber_cm⁻¹": 359, "quartiles_cm⁻¹": [180, 310, 470]}]}], "bonds_by_method_Å": {"mean from H#1 to La#6 and La#7": {"r²SCAN": 2.48, "HSE06": 2.483, "PBEsol": 2.495, "RPBE": 2.476}, "mean from Si#2 to O#3 and O#4": {"r²SCAN": 1.716, "HSE06": 1.715, "PBEsol": 1.736, "RPBE": 1.736}}, "host_crystal": {"primitive_cell_Å": ["3.9352 0.0000 0.0000", "-1.9676 3.4080 0.0000", "0.0000 0.0000 6.1270"], "supercell_matrices": {"70 sites": [[2, -1, 0], [-1, -3, -1], [1, 3, -1]]}}, "run_times": ["r²SCAN relaxation, force constants and local modes, in VASP, in the small cell, begun again by direct minimisation as density mixing had failed (71 atoms): 41,257 s on 16 vCPUs (AMD EPYC).", "HSE06 relaxation and displacements, in VASP, in the small cell (71 atoms): 10,197 s on 32 vCPUs (AMD EPYC).", "PBEsol relaxation and displacements, in VASP, in the small cell (71 atoms): 3,468 s on 16 vCPUs (AMD EPYC).", "RPBE relaxation and displacements, in VASP, in the small cell (71 atoms): 2,674 s on 16 vCPUs (AMD EPYC).", "r²SCAN single point at another spin, in VASP, in the small cell (71 atoms): 441 s on 16 vCPUs (Intel Xeon)."]}